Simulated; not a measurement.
{"series": "The wires of Pd2Al3 (D513) along [10-10]", "what_changes": "the diameter, and with it the cross-section's shape and any surplus element", "about": "These values are gathered from the members' own records, and the series may have further members that aren't given here. A pair of members is compared in the methods that have both. The methods disagree on it if two put it in opposite orders, each by more than any stated margin, and it's otherwise too close to tell if one is within that margin. Signs are counted likewise. A percentage is null where the mean size is within the margin. Agreement between methods doesn't show that they're right.", "quantities": [{"quantity": "the ballistic conductance per area along [10-10], in 1/(fΩ m²)", "methods_and_checks": ["Plane-wave DFT in VASP, for perfect, free-standing cuts through the crystal, relaxed in r²SCAN in their shortest repeat, and scaled to each other method's lattice. PBEsol+SOC has spin–orbit coupling. Sizes are nominal. The ballistic conductance counts the open channels at 300 K, and isn't a resistivity. It hasn't been checked against measurements."], "members": [{"member": "0.44 nm, of Al4Pd3", "note": "An atom moved by 0.9 Å from the ideal cut, so this has partly rebuilt itself, and may no longer have the named faces or the crystal's packing. In PBEsol+SOC the conductance changes by over half within 0.1 eV of the chemical potential, so a small error in the levels would move it much.", "r²SCAN": 0.857, "PBEsol": 0.863, "RPBE": 0.758, "PBEsol+SOC": 0.558}, {"member": "0.64 nm, of Al9Pd6", "note": "An atom moved by 1.5 Å from the ideal cut, so this has partly rebuilt itself, and may no longer have the named faces or the crystal's packing.", "r²SCAN": 0.789, "PBEsol": 0.783, "RPBE": 0.813, "PBEsol+SOC": 0.738}, {"member": "0.74 nm, of Al12Pd8", "note": "An atom moved by 2.1 Å from the ideal cut, so this has partly rebuilt itself, and may no longer have the named faces or the crystal's packing. One of PBEsol's two first relaxations ran out of steps, and might have ended lower. In PBEsol, RPBE and PBEsol+SOC the conductance changes by over half within 0.1 eV of the chemical potential, so a small error in the levels would move it much.", "r²SCAN": 0.433, "PBEsol": 0.454, "RPBE": 0.424, "PBEsol+SOC": 0.457}, {"member": "1.03 nm, of Al22Pd16", "r²SCAN": 0.266, "PBEsol": 0.281, "RPBE": 0.278, "PBEsol+SOC": 0.263}], "agreement": {"margin": 0.02, "all methods": {"on_each_member's_sign": {"agree": 4, "disagree": 0}, "on_each_pair's_order": {"agree": 5, "disagree": 1}}, "PBEsol against r²SCAN": {"on_each_member's_sign": {"agree": 4, "disagree": 0}, "on_each_pair's_order": {"agree": 6, "disagree": 0}, "mean_difference": 0.009, "mean_absolute_difference_as_percent_of_the_mean_size": 2.0, "mean_absolute_difference_in_changes_between_members_as_percent_of_their_mean_size": 4.2}, "RPBE against r²SCAN": {"on_each_member's_sign": {"agree": 4, "disagree": 0}, "on_each_pair's_order": {"agree": 5, "disagree": 1}, "mean_difference": -0.018, "mean_absolute_difference_as_percent_of_the_mean_size": 6.1, "mean_absolute_difference_in_changes_between_members_as_percent_of_their_mean_size": 18.3}, "PBEsol+SOC against r²SCAN": {"on_each_member's_sign": {"agree": 4, "disagree": 0}, "on_each_pair's_order": {"agree": 5, "disagree": 1}, "mean_difference": -0.0822, "mean_absolute_difference_as_percent_of_the_mean_size": 16.1, "mean_absolute_difference_in_changes_between_members_as_percent_of_their_mean_size": 47.8}}}, {"quantity": "the excess energy over the bulk and any surplus element, for the nominal surface, in J/m²", "methods_and_checks": ["Plane-wave DFT in VASP, for perfect, free-standing cuts through the crystal, relaxed in r²SCAN in their shortest repeat, and scaled to each other method's lattice. PBEsol+SOC has spin–orbit coupling. Sizes are nominal. The ballistic conductance counts the open channels at 300 K, and isn't a resistivity. It hasn't been checked against measurements."], "members": [{"member": "0.44 nm, of Al4Pd3", "note": "An atom moved by 0.9 Å from the ideal cut, so this has partly rebuilt itself, and may no longer have the named faces or the crystal's packing. In PBEsol+SOC the conductance changes by over half within 0.1 eV of the chemical potential, so a small error in the levels would move it much.", "r²SCAN": 1.57, "PBEsol": 1.64, "RPBE": 1.19}, {"member": "0.64 nm, of Al9Pd6", "note": "An atom moved by 1.5 Å from the ideal cut, so this has partly rebuilt itself, and may no longer have the named faces or the crystal's packing.", "r²SCAN": 1.66, "PBEsol": 1.7, "RPBE": 1.28}, {"member": "0.74 nm, of Al12Pd8", "note": "An atom moved by 2.1 Å from the ideal cut, so this has partly rebuilt itself, and may no longer have the named faces or the crystal's packing. One of PBEsol's two first relaxations ran out of steps, and might have ended lower. In PBEsol, RPBE and PBEsol+SOC the conductance changes by over half within 0.1 eV of the chemical potential, so a small error in the levels would move it much.", "r²SCAN": 1.65, "PBEsol": 1.7, "RPBE": 1.28}, {"member": "1.03 nm, of Al22Pd16", "r²SCAN": 1.64, "PBEsol": 1.68, "RPBE": 1.28}], "agreement": {"margin": 0.03, "all methods": {"on_each_member's_sign": {"agree": 4, "disagree": 0}, "on_each_pair's_order": {"agree": 3, "disagree": 0, "too_close_to_tell": 3}}, "PBEsol against r²SCAN": {"on_each_member's_sign": {"agree": 4, "disagree": 0}, "on_each_pair's_order": {"agree": 3, "disagree": 0, "too_close_to_tell": 3}, "mean_difference": 0.05, "mean_absolute_difference_as_percent_of_the_mean_size": 3.1, "mean_absolute_difference_in_changes_between_members_as_percent_of_their_mean_size": 35.7}, "RPBE against r²SCAN": {"on_each_member's_sign": {"agree": 4, "disagree": 0}, "on_each_pair's_order": {"agree": 3, "disagree": 0, "too_close_to_tell": 3}, "mean_difference": -0.372, "mean_absolute_difference_as_percent_of_the_mean_size": 22.9, "mean_absolute_difference_in_changes_between_members_as_percent_of_their_mean_size": 25.0}}}]}